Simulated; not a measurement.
{"property": "binding of a point defect to a dislocation", "host": "Al", "host_structure": "fcc", "dislocation": "1/2⟨110⟩ 60° dislocation", "burgers_vector": "1/2⟨110⟩, 2.84 Å long", "line": "⟨110⟩", "glide_plane": "{111}", "defect": "Cu in place of Al", "series": ["Substitutes for Al, and its vacancy, at the 1/2⟨110⟩ 60° dislocation in Al, by defect", "Cu in place of Al at the dislocations of Al, by dislocation", "Substitutional Cu at the 1/2⟨110⟩ 60° dislocation in fcc elements, by host"], "definition": "The defect's energy in the perfect crystal less that at its best place found at the core, each over the same cell without it, so that a positive value means attraction. The defect is defined by the atoms added and removed, and may take any shape.", "cell": "A periodic cell of 630 atoms, 8.5 Å long along the line, has two straight dislocations of opposite sign. Each lies 24 Å from the nearest other, and the cell was strained to cancel its mean normal stresses across the line, which leaves shear stresses of up to 0.4 GPa. Like dislocations repeat every 43 Å on a glide plane, which makes a split or spread core narrower than a lone one. One dislocation takes the defect.", "method": "Plane-wave PAW DFT in our DFT code, at 0 K, with no vibrations or spin–orbit coupling. Every run has a cutoff of 330 eV (the middle of its fade, and below the program's default for many elements) and Gaussian smearing of 0.25 eV. PBEsol relaxed the structures, at its own lattice. The values in r²SCAN and RPBE are single points on those, scaled to each one's own volume. Each supercell's energy follows our DFT code's search for lower electronic states, magnetic ones included. The reference is a perfect supercell of 243 atoms with the same length along the line. Forces are under 0.02 eV/Å, with the atoms over 11 Å across the line from the defect held, on a 1×1×2 k-mesh that is shifted by a quarter step. Half-shifted meshes of 2×2×7 and 3×3×7 in the two cells, run from the same moments with no new search, change PBEsol's binding by +0.05 eV, which is added to each method's value. They also decide between places within 0.08 eV.", "search": "At the core the learned potential PET-MAD made 39 relaxations, from unlike sites and from random leaps. DFT relaxed 5 structures: the lowest of those and some sites picked for their strain or bonding. The perfect crystal was searched likewise, with 1 in DFT.", "known_errors": "This kind of calculation narrowly missed its check against measurements. r²SCAN gave 9 of 13 bindings within a factor of 1.5 (median error 18%), while H in Al, N in Fe, O in Ta and Ag in Al were 36 to 70% too weak. Differences between like cases had 13 of 16 signs right, but a median error of 53%, where 50% was allowed. That covers only the hosts Al, Fe, Ni, Cu, Ag, Ta and W. In a test with embedded-atom potentials, this cell bound a vacancy 15% more strongly in Al and 26% more strongly in Cu than a cell over twice as wide. In 5 DFT repeats, a line at least half as long again changed the binding by 0.015 eV (3%) on average. In 11 random cases, a search twice as wide and from another seed changed none by over 0.03 eV (3%). On nine bindings in Al, Cu, Mo and W, eight of them in smaller cells, r²SCAN in VASP differed by 0.012 eV (2%) on average, and by at most 0.035 eV (9%). On 27 in Al, Nb and Ta it differed by 0.029 eV (4%) on average, and most for Fe, whose moments differed too: by 0.12 eV (14%) in Ta, and by 0.23 eV in Nb, where our DFT code found no binding. In 58 tests of r²SCAN, PBEsol and RPBE on small cells, these settings gave forces within 0.5% of those at 600 eV with the default cores.", "binding_energy_eV": {"PBEsol": 0.21, "r²SCAN": 0.21, "RPBE": 0.17}, "agreement": "All find attraction. They span 0.04 eV, or 20% of their mean size.", "by_place": {"about": "PBEsol's binding at each unlike place that it relaxed, on the relaxations' mesh, plus the finer meshes' change of the best place's binding. So the other rows can be 0.1 eV off.", "columns": ["x from the core's middle (Å)", "y", "the clean site's volume (% over the crystal's)", "nearest atoms", "binding (eV)"], "rows": [[-2.6, -1.1, -2.3, "11 Al at 2.62–2.86 Å", 0.21], [4.4, -1.1, -0.4, "11 Al at 2.59–2.91 Å", 0.16], [-1.9, -3.4, -2.6, "12 Al at 2.69–2.92 Å", 0.07], [6.2, -12.6, -0.1, "12 Al at 2.75–2.81 Å", 0.01, "between the dislocations"], [-3.0, 1.4, 8.2, "10 Al at 2.60–3.06 Å", -0.12]]}, "structures_in_PBEsol": {"about": "Of the main states. Atoms are given in Å from the guest, with z along the line, and at the core y normal to {111}. The crystal's nearest neighbours are 2.84 Å apart. A Löwdin charge depends on its basis, and suits only a comparison of the two places.", "clean_core": {"atoms_unlike_the_crystal's_by_common_neighbour_analysis_in_2.84_ang_of_line": {"hcp": 4, "other": 4}}, "at_the_core": {"ang_from_the_core's_middle": 2.9, "side": "the extra half-plane's (compressed)", "clean_site's_Voronoi_volume_percent_over_the_crystal's": -2.3, "nearest_atoms": "11 Al at 2.62–2.86 Å", "ang_off_its_site": 0.11, "host_atoms_that_moved_over_0.3_bonds": 0, "Lowdin_charge_e": 0.82, "moment_added_to_the_cell_muB": 0.0, "atoms": ["Cu 0.00 0.00 0.00", "Al -2.24 0.25 -1.33", "Al 2.23 0.15 1.37", "Al 2.24 0.13 -1.38", "Al -2.24 0.23 1.43", "Al 0.06 2.37 -1.26", "Al -1.61 -2.15 -0.04", "Al 0.74 -2.22 1.32", "Al 0.75 -2.25 -1.48", "Al 0.00 0.05 -2.82", "Al 0.07 2.40 1.50", "Al 0.00 0.06 2.86", "Al -2.65 2.61 0.13", "Al 2.85 2.51 0.15", "Al 3.13 -2.25 -0.13", "Al -1.63 -2.19 2.81", "Al -1.63 -2.19 -2.88"]}, "in_the_perfect_crystal": {"nearest_atoms": "12 Al at 2.79–2.80 Å", "ang_off_its_site": 0.0, "host_atoms_that_moved_over_0.3_bonds": 0, "Lowdin_charge_e": 0.82, "moment_added_to_the_cell_muB": 0.0, "atoms": ["Cu 0.00 0.00 0.00", "Al 0.80 -2.27 1.40", "Al -0.80 2.27 -1.40", "Al -1.61 -2.27 0.00", "Al 1.61 2.27 0.00", "Al -2.41 0.00 1.40", "Al 2.41 0.00 -1.40", "Al -0.80 2.27 1.40", "Al 0.80 -2.27 -1.40", "Al 2.42 0.00 1.40", "Al -2.42 0.00 -1.40", "Al 0.00 0.00 2.80", "Al 0.00 0.00 -2.80", "Al 3.28 -2.32 0.00", "Al -1.64 -2.32 2.84", "Al -3.28 2.32 0.00", "Al 1.64 2.32 -2.84", "Al 1.64 2.32 2.84", "Al -1.64 -2.32 -2.84"]}}, "run_times": ["PBEsol relaxation of the host alone in the dipole's cell, with a search for lower electronic states, in our DFT code (630 atoms): 513 s on 32 vCPUs (AMD EPYC).", "a search of a defect's sites and shapes, with the learned potential PET-MAD, 2 runs (243 to 630 atoms): 77 to 107 s each on 16 vCPUs (AMD EPYC).", "PBEsol relaxation of the defect in the dipole's cell, with a search for lower electronic states, in our DFT code, 5 runs (630 atoms): 690 to 2,222 s each on 32 vCPUs (AMD EPYC, Intel Xeon).", "PBEsol single point of the host alone in the dipole's cell, on a finer mesh, in our DFT code (630 atoms): 22 s on one H100.", "PBEsol single point of the defect in the dipole's cell, on a finer mesh, in our DFT code, 2 runs (630 atoms): 26 to 29 s each on one H100.", "r²SCAN single point of the defect in the dipole's cell, with a search for lower electronic states, in our DFT code (630 atoms): 45 s on one H100.", "r²SCAN single point of the host alone in the dipole's cell, with a search for lower electronic states, in our DFT code (630 atoms): 591 s on 32 vCPUs (AMD EPYC).", "RPBE single point of the defect in the dipole's cell, with a search for lower electronic states, in our DFT code (630 atoms): 30 s on one H100.", "RPBE single point of the host alone in the dipole's cell, with a search for lower electronic states, in our DFT code (630 atoms): 409 s on 32 vCPUs (AMD EPYC).", "PBEsol relaxation of the host alone in the perfect supercell, with a search for lower electronic states, in our DFT code (243 atoms): 136 s on 8 vCPUs (AMD EPYC).", "PBEsol relaxation of the defect in the perfect supercell, with a search for lower electronic states, in our DFT code (243 atoms): 747 s on 8 vCPUs (Intel Xeon).", "PBEsol single point of the host alone in the perfect supercell, on a finer mesh, in our DFT code (243 atoms): 67 s on 32 vCPUs (AMD EPYC).", "PBEsol single point of the defect in the perfect supercell, on a finer mesh, in our DFT code (243 atoms): 213 s on 32 vCPUs (AMD EPYC).", "r²SCAN single point of the defect in the perfect supercell, with a search for lower electronic states, in our DFT code (243 atoms): 991 s on 8 vCPUs (Intel Xeon).", "r²SCAN single point of the host alone in the perfect supercell, with a search for lower electronic states, in our DFT code (243 atoms): 176 s on 8 vCPUs (AMD EPYC).", "RPBE single point of the defect in the perfect supercell, with a search for lower electronic states, in our DFT code (243 atoms): 717 s on 8 vCPUs (Intel Xeon).", "RPBE single point of the host alone in the perfect supercell, with a search for lower electronic states, in our DFT code (243 atoms): 156 s on 8 vCPUs (AMD EPYC)."]}